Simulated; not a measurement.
{"formula": "Sr2TaN3", "space_group": "Cmc2_1", "property": "Raman spectrum", "method": {"name": "harmonic modes at Γ, from force constants, Born charges and Raman tensors by perturbation theory in r²SCAN, with Placzek's formula for a powder's areas at 532 nm and 300 K, off resonance", "program": "The DFT code, with our own scripts for the modes, their symmetries and their areas", "known_error": "In our tests on 40 insulators, half of 110 measured Raman lines were met within 1.4%, and nine in ten within 7%; the line of largest area was the one that is measured strongest in 8 of 10 crystals (whose spectra we took from memory), and no efficiency was set against a measured one."}, "notes": ["Strongest means of largest area. Widths aren't calculated, and a narrow line may stand taller.", "Only a few kinds of bond are examined in naming a mode's motion, so it may also stretch others.", "Polar modes are given at their transverse frequencies, with only the Raman area that is scattered within about 15 cm⁻¹ of those. Their longitudinal and oblique waves scatter at other frequencies, and are left out of the lines, the total and the shares.", "Stability away from Γ wasn't calculated.", "The values leave out spin–orbit coupling.", "The remaining notes are on the crystal's structure and ground state.", "The gap in r²SCAN is typically 20 to 30% too narrow, by our tests."], "caution": "Some of these results are doubtful; see the notes after them.", "structure": {"cell": {"a": 11.783, "b": 6.869, "c": 5.579}, "sites": [["Sr", "8b", 0.1612, 0.1703, 0], ["Ta", "4a", 0, 0.345, 0.4732], ["N", "4a", 0, 0.3933, 0.1271], ["N", "8b", 0.1366, 0.198, 0.5318]], "relaxed_in": "r²SCAN", "starting_structure": "a guess, made by putting other elements into another crystal's structure, and relaxing or resizing it with learned potentials"}, "values": {"lines_allowed_by_symmetry": 33, "strongest_line_cm-1": 403, "strongest_line_percent_of_area": 30, "strongest_line_efficiency_1e-9_per_cm_per_sr": 230, "total_efficiency_1e-9_per_cm_per_sr": 790, "lines": [{"frequency_cm-1": 102, "symmetry": "A2", "area_percent_of_strongest": 8, "kinetic_energy_and_motion": "Sr 72%, Ta 15%"}, {"frequency_cm-1": 105, "symmetry": "A1", "area_percent_of_strongest": 6, "kinetic_energy_and_motion": "Sr 59%, Ta 32%"}, {"frequency_cm-1": 125, "symmetry": "B1", "area_percent_of_strongest": 2, "kinetic_energy_and_motion": "Sr 97%"}, {"frequency_cm-1": 129, "symmetry": "A2", "area_percent_of_strongest": "<1", "kinetic_energy_and_motion": "Sr 85%"}, {"frequency_cm-1": 132, "symmetry": "B2", "area_percent_of_strongest": 2, "kinetic_energy_and_motion": "Sr 79%, Ta 18%"}, {"frequency_cm-1": 133, "symmetry": "A1", "area_percent_of_strongest": 5, "kinetic_energy_and_motion": "Sr 57%, Ta 35%"}, {"frequency_cm-1": 135, "symmetry": "A2", "area_percent_of_strongest": 3, "kinetic_energy_and_motion": "Sr 83%"}, {"frequency_cm-1": 154, "symmetry": "B2", "area_percent_of_strongest": "<1", "kinetic_energy_and_motion": "Sr 79%, Ta 19%"}, {"frequency_cm-1": 155, "symmetry": "B1", "area_percent_of_strongest": "<1", "kinetic_energy_and_motion": "Sr 82%"}, {"frequency_cm-1": 162, "symmetry": "A2", "area_percent_of_strongest": "<1", "kinetic_energy_and_motion": "Ta 47%, Sr 46%"}, {"frequency_cm-1": 166, "symmetry": "B2", "area_percent_of_strongest": "<1", "kinetic_energy_and_motion": "Ta 47%, Sr 43%"}, {"frequency_cm-1": 178, "symmetry": "A1", "area_percent_of_strongest": 2, "kinetic_energy_and_motion": "Sr 92%"}, {"frequency_cm-1": 187, "symmetry": "A1", "area_percent_of_strongest": 15, "kinetic_energy_and_motion": "Ta 47%, Sr 46%"}, {"frequency_cm-1": 189, "symmetry": "B1", "area_percent_of_strongest": 5, "kinetic_energy_and_motion": "Sr 73%, Ta 24%"}, {"frequency_cm-1": 192, "symmetry": "B2", "area_percent_of_strongest": 9, "kinetic_energy_and_motion": "Sr 49%, Ta 38%"}, {"frequency_cm-1": 242, "symmetry": "A2", "area_percent_of_strongest": "<1", "kinetic_energy_and_motion": "N 88%"}, {"frequency_cm-1": 269, "symmetry": "B1", "area_percent_of_strongest": 31, "kinetic_energy_and_motion": "N 98%"}, {"frequency_cm-1": 296, "symmetry": "A1", "area_percent_of_strongest": 6, "kinetic_energy_and_motion": "N 86%"}, {"frequency_cm-1": 338, "symmetry": "B1", "area_percent_of_strongest": 9, "kinetic_energy_and_motion": "N 99%"}, {"frequency_cm-1": 341, "symmetry": "B2", "area_percent_of_strongest": 2, "kinetic_energy_and_motion": "N 83%"}, {"frequency_cm-1": 348, "symmetry": "A2", "area_percent_of_strongest": 3, "kinetic_energy_and_motion": "N 96%"}, {"frequency_cm-1": 386, "symmetry": "B2", "area_percent_of_strongest": 6, "kinetic_energy_and_motion": "N 95%"}, {"frequency_cm-1": 397, "symmetry": "A2", "area_percent_of_strongest": 15, "kinetic_energy_and_motion": "N 99%"}, {"frequency_cm-1": 403, "symmetry": "A1", "area_percent_of_strongest": 100, "kinetic_energy_and_motion": "N 96%"}, {"frequency_cm-1": 412, "symmetry": "B1", "area_percent_of_strongest": 3, "kinetic_energy_and_motion": "N 95%"}, {"frequency_cm-1": 482, "symmetry": "A1", "area_percent_of_strongest": 6, "kinetic_energy_and_motion": "N 90%"}, {"frequency_cm-1": 548, "symmetry": "B2", "area_percent_of_strongest": 22, "kinetic_energy_and_motion": "N 91%"}, {"frequency_cm-1": 656, "symmetry": "B1", "area_percent_of_strongest": "<1", "kinetic_energy_and_motion": "N 91%; stretches Ta–N"}, {"frequency_cm-1": 657, "symmetry": "A2", "area_percent_of_strongest": "<1", "kinetic_energy_and_motion": "N 91%; stretches Ta–N"}, {"frequency_cm-1": 662, "symmetry": "B2", "area_percent_of_strongest": "<1", "kinetic_energy_and_motion": "N 93%; stretches Ta–N"}, {"frequency_cm-1": 692, "symmetry": "A1", "area_percent_of_strongest": 4, "kinetic_energy_and_motion": "N 95%; stretches Ta–N"}, {"frequency_cm-1": 800, "symmetry": "A1", "area_percent_of_strongest": 70, "kinetic_energy_and_motion": "N 98%; stretches Ta–N"}, {"frequency_cm-1": 885, "symmetry": "B2", "area_percent_of_strongest": "<1", "kinetic_energy_and_motion": "N 100%; stretches Ta–N"}], "optical_modes_by_where_symmetry_allows_them": {"Raman": "8A2", "Raman and infrared": "9A1 + 7B1 + 9B2"}, "mean_electronic_permittivity": 4.88}, "ground_state": {"method": "r²SCAN", "program": "dft", "energy_above_hull_meV_per_atom": 0, "magnetic_order": "none"}, "notes_on_the_results": {"notes": ["The line at 800 cm⁻¹ is 70% as strong as the strongest, so the calculation's error could make them change places.", "In the vibration at 403 cm⁻¹, with the largest move of an atom taken as 0.1 Å, the first-order changes of length include −0.07 to +0.09 Å for Sr–N (2.54 to 2.99 Å long, and changing most at 2.55).", "For the three strongest lines, the sites with at least 15% of the kinetic energy are: N2 (94%) in the A1 line at 403 cm⁻¹; N2 (95%) in the A1 line at 800 cm⁻¹; N2 (95%) in the B1 line at 269 cm⁻¹. An element's sites are numbered in the structure's order.", "With a least direct gap of only 2.85 eV in r²SCAN, the Raman strengths are rough, and in our test a gap of 1.2 eV gave ZnO the wrong strongest line. They grow fast as a gap narrows, so any error in the gap shows in them, and a laser of 2.33 eV that is near the real gap, or above it, gives other strengths, by resonance."]}, "run_times": {"this_property": ["r²SCAN DFPT Γ-point phonons, permittivity and Born charges with their ground state (12 atoms, 72 k-points, further k-points of its own for the field's response): 28 s on 16 vCPUs (AMD EPYC).", "r²SCAN DFPT Raman tensors and χ⁽²⁾ with their ground state (12 atoms, 4×4×4 k-mesh, further k-points of its own for the field's response): 61 s on 16 vCPUs (AMD EPYC).", "Together these used 24 vCPU-minutes."]}}